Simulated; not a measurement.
{"property": "nucleation of a metal on a surface: a small cluster, flat against heaped", "metal": "Al", "atoms": 3, "substrate": "bare C54-TiSi₂(001)", "series": ["Al clusters on bare C54-TiSi₂(001), by the number of atoms", "Clusters of 3 atoms on bare C54-TiSi₂(001), by the metal", "Clusters of 3 Al atoms, by the substrate"], "slab": "The slab was cut from the bulk crystal, with 4 atomic layers. The lowest 2 are held at the bulk's places. Its cell has 96 atoms. This four-layer slab takes a slight (2×1) distortion, which is calculated and not a measured one. This clean face is only metastable. ", "method": "Plane-wave PAW DFT, with a dipole correction, a 3×3 k-mesh and 0.15 eV of Gaussian smearing, from which the energies are extrapolated to none. r²SCAN+rVV10 (cutoff 450 eV) chose the structures. RPBE (420 eV) and PBEsol (420 eV) relaxed those again wherever they give a value, with no wider search. All are on r²SCAN+rVV10's lattice. In the DFT code each final energy had a search for lower electronic states with collinear spins, which doesn't try every magnetic order. There is no spin–orbit, zero-point or thermal term, and no vibrations were calculated. The free atom is in each method's lowest state, which needn't be the real atom's.", "search": "The learned potentials PET-MAD-S v1.6.0 and PET-OMat-S v1.0.0 (with D3) and a third one relaxed 370 random, grown and altered starts, and any that split or came within 4.3 Å of its periodic image was dropped. r²SCAN+rVV10 at 450 eV on a 2×2 k-mesh shifted off Γ began to relax 10 of their low structures, and went on with 3, of which 1 had the full settings. A potential also chose some of the relaxations' steps, but every structure here ends on DFT's own forces (at most 0.06 eV/Å, or 0.08 in the other relaxed methods).", "definitions": "A cluster is heaped if an atom sits on top of others, or stands over 1.2 Å above one and clearly further from the slab, so an upright one counts. Any other is called flat, and can be tilted, puckered or even three-dimensional. Either may be a saddle. One under which a bond of the slab has parted counts apart, as reacted. Reactions, alloying and defects weren't searched for. But for their difference, the energies are of the lower of flat and heaped, and a positive binding is a gain.", "known_errors": "This method missed our own marks against measurements. In r²SCAN+rVV10, dimers' binding on metals had a median error of 47% (0.09 eV; always guessing the measured median gives 34%), too strong in 6 of 14, with the right sign in 10 of 11 changes over 0.1 eV. Lone atoms' binding, nearly all on metals, had a median error of 26% (0.53 eV; always guessing the measured median gives 15%), too strong in 21 of 26, with the right sign in 48 of 62 changes over 0.1 eV. Whether the flat cluster of six is the lower gave the observed wetting in 50 of 59 pairs, and wrongly said 'wets' in 9 and 'does not wet' in 0, while guessing that metals alone are wetted gets 50. No nitride, silica or passivated face was among these. A search of twice the effort from another seed, on 25 random pairs of this sort, ended over 0.1 eV lower for 8 of 129 structures and as much higher for 1 (by at most 1.2 eV, or 11% of that one's binding against free atoms). It found 6 forms that the first hadn't, and missed 3. With a denser mesh (and a metal one layer thicker) or a wider sheet, the binding per atom of 12 clusters of four against free atoms moved by at most 0.09 eV (2%). Heaped less flat moved by at most 0.11 eV (10% of its mean size), but for one case whose new search missed the lowest heap, by 2.0 eV.", "doubts": ["Some of these results are doubtful; see the notes after them."], "energies_eV": {"binding per atom, against lone adatoms": {"r²SCAN+rVV10": 0.4, "RPBE": 0.38, "PBEsol": 0.42}, "binding of the last atom, against a lone adatom": {"r²SCAN+rVV10": 0.56, "RPBE": 0.51, "PBEsol": 0.58}, "energy per atom over the bulk metal": {"r²SCAN+rVV10": -0.03, "RPBE": 0.03, "PBEsol": 0.0}, "binding per atom, against free atoms": {"r²SCAN+rVV10": 3.77, "RPBE": 3.13, "PBEsol": 3.81}}, "agreement_on_the_sign": {"binding per atom, against lone adatoms": "all 3 methods agree"}, "forms_not_found": {"heaped": "The potentials' search gave no heaped structure, so DFT tried none."}, "structures_in_r²SCAN+rVV10": {"surface_cell_ang": [[12.55, 0.0], [-1.76, 12.49]], "flat": {"shape": "a line", "raised_atoms": 0, "distances_between_neighbours_ang": [2.57, 2.57], "each_atom's_nearest_in_the_slab_ang": ["Si 2.47, Si 2.47", "Si 2.44, Si 2.49", "Si 2.44, Si 2.49"], "heights_over_the_clean_slab's_highest_atom_but_H_ang": [1.93, 1.91, 1.91], "largest_move_of_a_slab_atom_but_H_ang": 0.26, "bader_charge_e": 1.87, "atoms'_Hirshfeld_moments_muB": [0.0, 0.0, 0.0], "moment_of_the_cell_muB": 0.0, "work_function_eV": 4.12, "binding_within_the_cluster_lifted_off_and_frozen_eV": 3.43, "binding_of_that_frozen_cluster_to_the_slab_eV": 7.87, "distance_to_its_periodic_image_ang": 7.6, "atoms_from_its_middle_ang": ["Al 0.00 0.00 0.01", "Al 2.51 0.56 -0.01", "Al -2.51 -0.56 -0.01"], "nearest_slab_atoms_ang": ["Si 3.31 1.84 -1.93", "Si -3.31 -1.84 -1.93", "Si 1.39 -0.52 -1.96", "Si -1.39 0.52 -1.96", "Ti -4.10 0.80 -1.95", "Ti 4.10 -0.80 -1.95", "Ti -0.60 -2.30 -1.94", "Ti 0.60 2.30 -1.94"]}}, "lone_adatom": {"binding_against_the_free_atom_eV": {"r²SCAN+rVV10": 3.36, "RPBE": 2.75, "PBEsol": 3.39}, "in_r²SCAN+rVV10": {"each_atom's_nearest_in_the_slab_ang": ["Si 2.41, Si 2.43"], "heights_over_the_clean_slab's_highest_atom_but_H_ang": [1.88], "largest_move_of_a_slab_atom_but_H_ang": 0.22, "bader_charge_e": 0.65, "atoms'_Hirshfeld_moments_muB": [0.0], "moment_of_the_cell_muB": 0.0, "work_function_eV": 4.09}}, "free_atom's_unpaired_electrons": {"r²SCAN+rVV10": 1.0, "RPBE": 1.0, "PBEsol": 1.0}, "bulk_metal_cohesive_energy_eV": {"r²SCAN+rVV10": 3.74, "RPBE": 3.16, "PBEsol": 3.81}, "clean_slab_in_r²SCAN+rVV10": {"work_function_eV": 3.84}, "other_runs": "Those of the lone adatom, the clean slab and the other references are in this pair's record of two atoms, and each smaller cluster's in its own.", "notes_on_the_results": {"doubts": ["With 1 Al a reacted structure lies lower in r²SCAN+rVV10, so the intact ones that the energies use are only metastable."]}, "run_times": ["relaxations with a learned potential, and not DFT, 3 runs (99 atoms): 1 to 11 s each on one shared H100.", "search for a cluster's structures on the learned potential PET-MAD-S v1.6.0 (99 atoms): 525 s on 8 vCPUs (AMD EPYC).", "search for a cluster's structures on the learned potential PET-OMat-S v1.0.0 (99 atoms): 390 s on 8 vCPUs (AMD EPYC).", "r²SCAN+rVV10 points of a first look at a cluster, in the DFT code, 5 runs (99 atoms): 10 to 11 s each on one H100.", "r²SCAN+rVV10 points of a first look at a cluster (first steps chosen on PET-MAD-S v1.6.0, corrected to them), in the DFT code, 4 runs (99 atoms): 19 to 26 s each on one H100.", "r²SCAN+rVV10 points of a first look at a cluster (first steps chosen on PET-OMat-S v1.0.0, corrected to them), in the DFT code (99 atoms): 18 s on one H100.", "r²SCAN+rVV10 points that relax a cluster (first steps chosen on PET-MAD-S v1.6.0, corrected to them), in the DFT code, 2 runs (99 atoms): 15 to 18 s each on one H100.", "r²SCAN+rVV10 points that relax a cluster (first steps chosen on PET-OMat-S v1.0.0, corrected to them), in the DFT code (99 atoms): 15 s on one H100.", "r²SCAN+rVV10 points that relax a cluster, with the search for lower states (first steps chosen on PET-MAD-S v1.6.0, corrected to them), in the DFT code (99 atoms): 51 s on one H100.", "RPBE points that relax a cluster, with the search for lower states (first steps chosen on PET-MAD-S v1.6.0, corrected to them), in the DFT code (99 atoms): 43 s on one H100.", "PBEsol points that relax a cluster, with the search for lower states (first steps chosen on PET-MAD-S v1.6.0, corrected to them), in the DFT code (99 atoms): 48 s on one H100.", "r²SCAN+rVV10 single points of a cluster lifted off its slab, with the search for lower states, in the DFT code (3 atoms): 10 s on one H100."]}